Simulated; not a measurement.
{"material": "Cmc2₁ Ge₂ON₂(110) on Cmce BaSiN₂(010)", "family": "junctions of semiconductors and insulators", "design": {"substrate": "BaSiN2", "film": "Ge2ON2", "fit": 1}, "method": "One abrupt interface between two stoichiometric slabs in vacuum, at 0 K, with the film strained to the substrate. Indices are on the axes of each space group's standard setting. Each crystal was relaxed beforehand in r²SCAN+rVV10 in VASP. The learned potential PET-MAD ranked its faces and endings, and with D3 chose the arrangement, and but for magnetic metals and some other magnets set the film's thinning and inner displacements and each slab's far face, which DFT holds as they are. r²SCAN+rVV10 in our DFT code (PAW, 480 eV, dipole correction) relaxed up to 6 Å on each side of the interface, and the same atoms of each slab alone, for up to three pairs of endings. The values are those of the pair with the highest work of separation less the cost of its two cuts, which is the potential's less what the bare slabs gain in DFT. Band edges are those of the unstrained bulk crystals in HSE06, plus any spin–orbit shift from r²SCAN in VASP, lined up by the atoms' potentials in each slab's middle, and followed to the interface along any field there.", "check_against_measurements": {"summary": "The valence offsets were compared with published measurements on 103 pairs, whatever face was measured, and the conduction offsets on 40, many of them derived from measured gaps. They were 0.91 and 0.93 eV off (root mean square). Half of the valence offsets were within 0.38 eV, but 19 missed by over 1 eV, and the worst by 3.9 eV. Sorted afterwards, those with a face that is said to be made neutral by a partly filled plane, or with a warning of a field, did no better than predicting no change, and those with a gap of over 6 eV were about 1.2 eV off. The work and the dipole are unchecked. About a fifth of the library was added after this comparison: most of its magnets, ordered alloys and semimetals, every crystal of over 24 atoms, and those with Pr, Nd or a noble gas.", "properties": {"valence offset": {"bar": "missed, with a mean error in a change of 0.92 eV, against a bar of 0.35 and 1.76 for predicting no change", "least_change_taken_as_resolved": "0.95 eV"}, "conduction offset": {"bar": "missed, with a mean error in a change of 0.70 eV, against a bar of 0.35 and 1.42 for predicting no change", "least_change_taken_as_resolved": "0.95 eV"}}}, "known_limit": "Our DFT code often warns that a k-mesh, which is shifted off Γ, lacks the crystal's symmetry. For 107 bulk crystals with that warning, the HSE06 gaps were within 0.1 eV of VASP's. Its effect on the slabs is untested.", "warnings": ["Nothing tests how far the two crystals would react in time, or whether this interface could be grown. Other faces, endings or oxygen contents can give very different values."], "caution": "Some of these results are doubtful; see the notes after them.", "substrate": {"formula": "BaSiN2", "space_group": "Cmce", "lattice_lengths_A": [5.599, 11.371, 7.574], "face": "(010)", "cells_in_the_ending": 1, "outer_planes_before_relaxing": "Ba₂, N₄ at 0.7 Å, Si₂ at 1.3 Å, Si₂ at 2.4 Å", "on_the_relaxed_bare_face": "each element's outermost atom lies at a depth of 0.0 Å for Ba, 0.6 Å for N and 1.2 Å for Si", "hse06_gap_eV": 4.14, "r2scan_rvv10_gap_without_spin_orbit_coupling_eV": 3.4, "spin_orbit_coupling_included": true, "bare_ionisation_energy_eV": 2.33, "bare_electron_affinity_eV": -1.81}, "film": {"formula": "Ge2ON2", "space_group": "Cmc2_1", "lattice_lengths_A": [9.301, 5.747, 5.109], "face": "(110)", "cells_in_the_ending": 1, "outer_planes_before_relaxing": "GeN, O at 0.4 Å, GeN at 1.4 Å, GeN at 1.9 Å", "on_the_relaxed_bare_face": "each element's outermost atom lies at a depth of 0.0 Å for N, 0.4 Å for Ge and 0.5 Å for O", "note": "The lattice lengths are the unstrained crystal's, and the bare levels the strained film's.", "hse06_gap_eV": 4.46, "r2scan_rvv10_gap_without_spin_orbit_coupling_eV": 3.38, "spin_orbit_coupling_included": true, "bare_ionisation_energy_eV": 7.97, "bare_electron_affinity_eV": 3.51}, "fit": "3 cells of Ge₂ON₂(110) on 2 of BaSiN₂(010), with [1-10] along [100], in 84.8 Å² and 248 atoms; the film is strained by +2.4% and −1.2% in the plane and −0.7% along its normal", "values": {"valence_offset_eV": -3.44, "conduction_offset_eV": -3.12, "work_of_separation_J_per_m2": 0.94, "shortest_distance_across_A": 1.87, "interface_dipole_eV": 2.2, "alignment": "staggered (type II), with the lower conduction edge in Ge₂ON₂ and the higher valence edge in BaSiN₂"}, "standard_errors": {}, "definitions": {"valence_offset_eV": "The film's valence edge less the substrate's.", "conduction_offset_eV": "The film's conduction edge less the substrate's.", "work_of_separation_J_per_m2": "The energy to part the interface into two relaxed slabs, with the film still strained.", "shortest_distance_across_A": "The shortest distance between an atom of the substrate and one of the film.", "interface_dipole_eV": "How far joining raises the film's levels against the substrate's, from where a common vacuum level puts them."}, "search": ["the learned potential PET-MAD, with D3's dispersion, relaxed 32 placings, and has a work of separation of 1.05 J/m² for this one", "BaSiN₂ ends, before relaxing and in one cell of its face, in Ba₂, N₄ at 0.7 Å, Si₂ at 1.3 Å, Si₂ at 2.4 Å", "Ge₂ON₂ ends, before relaxing and in one cell of its face, in GeN, O at 0.4 Å, GeN at 1.4 Å, GeN at 1.9 Å"], "other_endings": [], "bonding": "shortest distance across 1.87 Å (Ge–N, the film's atom first); contacts within 1.17 times their covalent radii and 0.7 Å of both atoms' shortest: Ge–N 1.2 per nm² at 1.87 Å, N–Ba 4.7 per nm² at 2.74–2.85 Å, O–Ba 2.4 per nm² at 2.97–3.16 Å, Ge–Ba 1.2 per nm² at 3.23 Å", "structure": {"cell_A": [[5.599, 0.0, 0.0], [0.0, 15.148, 0.0], [0.0, 0.0, 56.0]], "symbols": "Ba Ba N N N N Si Si Si Si N N N N Ba Ba Ba Ba N N N N Si Si Si Si N N N N Ba Ba Ba Ba N N N N Si Si Si Si N N N N Ba Ba Ba Ba N N N N Si Si Si Si N N N N Ba Ba Ba Ba N N N N Si Si Si Si N N N N Ba Ba Ba Ba N N N N Si Si Si Si N N N N Ba Ba Ba Ba N N N N Si Si Si Si N N N N Ba Ba Ba Ba N N N N Si Si Si Si N N N N Ba Ba N Ge O N Ge Ge N O Ge N N Ge O N Ge Ge N O Ge N N Ge O N Ge Ge N O Ge N N Ge O N Ge Ge N O Ge N N Ge O N Ge Ge N O Ge N N Ge O N Ge Ge N O Ge N N Ge O N Ge Ge N O Ge N N Ge O N Ge Ge N O Ge N N Ge O N Ge Ge N O Ge N N Ge O N Ge Ge N O Ge N N Ge O N Ge Ge N O Ge N N Ge O N Ge Ge N O Ge N", "substrate_atoms": 128, "positions_from_the_learned_potential_A": [[2.8, 0.37, 7.61], [0.0, 3.43, 7.6], [2.8, 3.13, 8.32], [5.6, 0.67, 8.32], [1.4, 5.69, 8.4], [4.2, 5.69, 8.4], [2.8, 4.82, 8.88], [0.0, 6.56, 8.88], [2.8, 2.72, 10.04], [0.0, 1.09, 10.04], [4.2, 1.9, 10.61], [1.4, 1.9, 10.6], [2.8, 4.39, 10.61], [0.0, 6.99, 10.61], [2.8, 7.06, 11.33], [0.0, 4.32, 11.34], [0.0, 0.49, 13.28], [2.8, 3.3, 13.28], [0.0, 3.18, 14.0], [2.8, 0.61, 14.0], [4.2, 5.68, 14.05], [1.4, 5.68, 14.05], [0.0, 4.85, 14.59], [2.8, 6.51, 14.59], [5.6, 2.72, 15.71], [2.8, 1.06, 15.71], [1.4, 1.89, 16.26], [4.2, 1.89, 16.26], [0.0, 4.4, 16.31], [2.8, 6.96, 16.31], [5.6, 7.08, 17.02], [2.8, 4.28, 17.02], [2.8, 0.49, 18.97], [0.0, 3.3, 18.97], [2.8, 3.18, 19.68], [0.0, 0.61, 19.68], [1.4, 5.68, 19.73], [4.2, 5.68, 19.73], [2.8, 4.85, 20.28], [0.0, 6.51, 20.28], [2.8, 2.72, 21.4], [5.6, 1.06, 21.4], [4.2, 1.89, 21.94], [1.4, 1.89, 21.94], [2.8, 4.4, 21.99], [0.0, 6.96, 21.99], [2.8, 7.08, 22.71], [5.6, 4.28, 22.71], [0.04, 0.53, 24.77], [2.77, 3.23, 24.73], [5.4, 3.04, 25.65], [2.96, 0.73, 25.66], [4.14, 5.57, 25.36], [1.33, 5.52, 25.37], [5.51, 4.78, 26.04], [2.73, 6.39, 25.88], [5.57, 2.77, 27.4], [2.77, 1.01, 27.41], [1.31, 1.81, 27.8], [4.11, 2.0, 28.27], [5.58, 4.49, 27.77], [2.74, 6.92, 27.56], [5.58, 7.29, 28.52], [2.63, 4.45, 28.56], [2.8, 7.94, 7.61], [0.0, 11.01, 7.6], [2.8, 10.71, 8.32], [5.6, 8.24, 8.32], [1.4, 13.26, 8.4], [4.2, 13.26, 8.4], [2.8, 12.39, 8.88], [0.0, 14.13, 8.88], [2.8, 10.29, 10.04], [0.0, 8.66, 10.04], [4.2, 9.47, 10.61], [1.4, 9.48, 10.6], [2.8, 11.97, 10.61], [0.0, 14.56, 10.61], [2.8, 14.63, 11.33], [0.0, 11.89, 11.34], [0.0, 8.07, 13.28], [2.8, 10.87, 13.28], [0.0, 10.75, 14.0], [2.8, 8.19, 14.0], [4.2, 13.25, 14.05], [1.4, 13.25, 14.05], [0.0, 12.42, 14.59], [2.8, 14.09, 14.59], [5.6, 10.3, 15.71], [2.8, 8.64, 15.71], [1.4, 9.47, 16.26], [4.2, 9.47, 16.26], [0.0, 11.97, 16.31], [2.8, 14.54, 16.31], [5.6, 14.66, 17.02], [2.8, 11.85, 17.02], [2.8, 8.07, 18.97], [0.0, 10.87, 18.97], [2.8, 10.75, 19.68], [0.0, 8.19, 19.68], [1.4, 13.25, 19.73], [4.2, 13.25, 19.73], [2.8, 12.42, 20.28], [0.0, 14.09, 20.28], [2.8, 10.3, 21.4], [5.6, 8.64, 21.4], [4.2, 9.47, 21.94], [1.4, 9.47, 21.94], [2.8, 11.97, 21.99], [0.0, 14.54, 21.99], [2.8, 14.66, 22.71], [5.6, 11.85, 22.71], [5.56, 8.04, 24.7], [2.82, 10.85, 24.67], [0.05, 10.86, 25.23], [2.72, 8.05, 25.21], [4.25, 13.35, 25.35], [1.47, 13.37, 25.44], [0.05, 12.51, 25.9], [2.89, 14.14, 26.06], [0.01, 10.33, 26.94], [2.77, 8.55, 26.93], [1.4, 9.45, 27.37], [4.2, 9.41, 27.26], [5.59, 11.97, 27.58], [2.88, 14.45, 27.79], [0.15, 14.46, 28.6], [2.8, 11.57, 28.35], [5.47, 13.08, 48.4], [0.23, 14.7, 47.95], [1.8, 0.27, 47.94], [4.57, 0.52, 47.14], [4.76, 12.41, 46.89], [2.97, 14.91, 46.68], [3.12, 13.12, 46.4], [0.27, 12.74, 45.52], [1.96, 12.38, 45.18], [2.32, 0.5, 45.15], [2.29, 13.12, 43.54], [2.65, 14.9, 43.51], [4.32, 0.16, 43.12], [1.49, 0.5, 42.29], [1.67, 12.38, 41.99], [5.47, 14.91, 41.84], [0.06, 13.12, 41.54], [2.84, 12.79, 40.74], [4.5, 12.38, 40.33], [4.83, 0.5, 40.29], [4.8, 13.12, 38.68], [5.15, 14.9, 38.65], [1.23, 0.16, 38.26], [3.99, 0.5, 37.43], [4.18, 12.38, 37.13], [2.37, 14.91, 36.99], [2.56, 13.12, 36.69], [5.34, 12.79, 35.88], [1.4, 12.38, 35.47], [1.69, 0.49, 35.45], [1.82, 13.11, 33.83], [2.11, 14.94, 33.83], [3.78, 0.31, 33.6], [1.02, 0.5, 32.53], [0.92, 12.38, 32.43], [4.87, 15.07, 32.26], [4.93, 13.21, 32.23], [2.02, 12.87, 31.06], [3.64, 12.31, 31.42], [4.29, 0.22, 30.64], [5.47, 2.98, 48.4], [0.23, 4.6, 47.95], [1.8, 5.32, 47.94], [4.57, 5.57, 47.14], [4.76, 2.31, 46.89], [2.97, 4.81, 46.68], [3.12, 3.02, 46.4], [0.27, 2.64, 45.52], [1.96, 2.28, 45.18], [2.32, 5.55, 45.15], [2.29, 3.02, 43.54], [2.65, 4.8, 43.51], [4.32, 5.21, 43.12], [1.49, 5.54, 42.29], [1.67, 2.28, 41.99], [5.47, 4.81, 41.84], [0.06, 3.02, 41.54], [2.84, 2.69, 40.74], [4.5, 2.28, 40.33], [4.83, 5.55, 40.29], [4.8, 3.02, 38.68], [5.15, 4.8, 38.65], [1.23, 5.21, 38.26], [3.99, 5.54, 37.43], [4.18, 2.28, 37.13], [2.37, 4.81, 36.99], [2.56, 3.02, 36.69], [5.34, 2.69, 35.88], [1.4, 2.28, 35.47], [1.78, 5.55, 35.4], [1.75, 3.01, 33.74], [1.93, 4.81, 33.75], [3.42, 5.45, 32.9], [0.64, 5.5, 32.66], [1.33, 2.24, 32.07], [4.98, 4.62, 31.67], [5.35, 2.91, 31.31], [2.58, 2.69, 30.88], [4.1, 1.9, 30.18], [4.26, 5.67, 30.42], [5.47, 8.03, 48.4], [0.23, 9.65, 47.95], [1.8, 10.36, 47.94], [4.57, 10.62, 47.14], [4.76, 7.36, 46.89], [2.97, 9.86, 46.68], [3.12, 8.07, 46.4], [0.27, 7.69, 45.52], [1.96, 7.33, 45.18], [2.32, 10.6, 45.15], [2.29, 8.07, 43.54], [2.65, 9.85, 43.51], [4.32, 10.26, 43.12], [1.49, 10.59, 42.29], [1.67, 7.33, 41.99], [5.47, 9.86, 41.84], [0.06, 8.07, 41.54], [2.84, 7.74, 40.74], [4.5, 7.33, 40.33], [4.83, 10.6, 40.29], [4.8, 8.07, 38.68], [5.15, 9.85, 38.65], [1.23, 10.26, 38.26], [3.99, 10.59, 37.43], [4.18, 7.33, 37.13], [2.37, 9.86, 36.99], [2.56, 8.07, 36.69], [5.34, 7.74, 35.88], [1.4, 7.33, 35.47], [1.65, 10.58, 35.46], [1.66, 8.04, 33.8], [1.94, 9.85, 33.83], [3.63, 10.26, 33.54], [0.77, 10.57, 32.6], [0.76, 7.3, 32.41], [4.7, 9.86, 32.17], [4.79, 8.06, 31.94], [1.95, 7.51, 31.08], [3.49, 6.81, 31.55], [3.98, 10.74, 30.77]], "relaxed_positions_A": [[2.8, 0.37, 7.61], [0.0, 3.43, 7.6], [2.8, 3.13, 8.32], [5.6, 0.67, 8.32], [1.4, 5.69, 8.4], [4.2, 5.69, 8.4], [2.8, 4.82, 8.88], [0.0, 6.56, 8.88], [2.8, 2.72, 10.04], [0.0, 1.09, 10.04], [4.2, 1.9, 10.61], [1.4, 1.9, 10.6], [2.8, 4.39, 10.61], [0.0, 6.99, 10.61], [2.8, 7.06, 11.33], [0.0, 4.32, 11.34], [0.0, 0.49, 13.28], [2.8, 3.3, 13.28], [0.0, 3.18, 14.0], [2.8, 0.61, 14.0], [4.2, 5.68, 14.05], [1.4, 5.68, 14.05], [0.0, 4.85, 14.59], [2.8, 6.51, 14.59], [5.6, 2.72, 15.71], [2.8, 1.06, 15.71], [1.4, 1.89, 16.26], [4.2, 1.89, 16.26], [0.0, 4.4, 16.31], [2.8, 6.96, 16.31], [5.6, 7.08, 17.02], [2.8, 4.28, 17.02], [2.8, 0.49, 18.97], [0.0, 3.3, 18.97], [2.8, 3.18, 19.68], [0.0, 0.61, 19.68], [1.4, 5.68, 19.73], [4.2, 5.68, 19.73], [2.8, 4.85, 20.28], [0.0, 6.51, 20.28], [2.8, 2.72, 21.4], [5.6, 1.06, 21.4], [4.2, 1.89, 21.94], [1.4, 1.89, 21.94], [2.8, 4.4, 21.99], [0.0, 6.96, 21.99], [2.8, 7.08, 22.71], [5.6, 4.28, 22.71], [0.04, 0.52, 24.72], [2.77, 3.24, 24.69], [5.42, 3.04, 25.65], [2.94, 0.73, 25.66], [4.14, 5.57, 25.4], [1.33, 5.52, 25.4], [5.51, 4.77, 26.05], [2.72, 6.4, 25.89], [5.58, 2.77, 27.4], [2.75, 1.0, 27.4], [1.32, 1.82, 27.84], [4.12, 1.98, 28.26], [5.58, 4.47, 27.79], [2.73, 6.92, 27.58], [5.56, 7.28, 28.43], [2.65, 4.45, 28.48], [2.8, 7.94, 7.61], [0.0, 11.01, 7.6], [2.8, 10.71, 8.32], [5.6, 8.24, 8.32], [1.4, 13.26, 8.4], [4.2, 13.26, 8.4], [2.8, 12.39, 8.88], [0.0, 14.13, 8.88], [2.8, 10.29, 10.04], [0.0, 8.66, 10.04], [4.2, 9.47, 10.61], [1.4, 9.48, 10.6], [2.8, 11.97, 10.61], [0.0, 14.56, 10.61], [2.8, 14.63, 11.33], [0.0, 11.89, 11.34], [0.0, 8.07, 13.28], [2.8, 10.87, 13.28], [0.0, 10.75, 14.0], [2.8, 8.19, 14.0], [4.2, 13.25, 14.05], [1.4, 13.25, 14.05], [0.0, 12.42, 14.59], [2.8, 14.09, 14.59], [5.6, 10.3, 15.71], [2.8, 8.64, 15.71], [1.4, 9.47, 16.26], [4.2, 9.47, 16.26], [0.0, 11.97, 16.31], [2.8, 14.54, 16.31], [5.6, 14.66, 17.02], [2.8, 11.85, 17.02], [2.8, 8.07, 18.97], [0.0, 10.87, 18.97], [2.8, 10.75, 19.68], [0.0, 8.19, 19.68], [1.4, 13.25, 19.73], [4.2, 13.25, 19.73], [2.8, 12.42, 20.28], [0.0, 14.09, 20.28], [2.8, 10.3, 21.4], [5.6, 8.64, 21.4], [4.2, 9.47, 21.94], [1.4, 9.47, 21.94], [2.8, 11.97, 21.99], [0.0, 14.54, 21.99], [2.8, 14.66, 22.71], [5.6, 11.85, 22.71], [5.56, 8.04, 24.67], [2.81, 10.86, 24.64], [0.04, 10.85, 25.24], [2.72, 8.05, 25.23], [4.24, 13.35, 25.38], [1.46, 13.36, 25.47], [0.03, 12.49, 25.91], [2.88, 14.14, 26.07], [-0.02, 10.33, 26.94], [2.76, 8.55, 26.93], [1.38, 9.45, 27.37], [4.18, 9.41, 27.28], [5.58, 11.96, 27.6], [2.86, 14.45, 27.81], [0.12, 14.47, 28.51], [2.76, 11.55, 28.29], [5.49, 13.09, 48.37], [0.24, 14.71, 47.92], [1.82, 0.28, 47.91], [4.58, 0.53, 47.11], [4.78, 12.42, 46.86], [2.98, 14.92, 46.65], [3.13, 13.13, 46.37], [0.28, 12.75, 45.48], [1.97, 12.39, 45.14], [2.33, 0.51, 45.11], [2.31, 13.13, 43.51], [2.66, 14.91, 43.47], [4.34, 0.17, 43.09], [1.5, 0.5, 42.26], [1.69, 12.38, 41.96], [5.48, 14.92, 41.81], [0.07, 13.13, 41.51], [2.85, 12.8, 40.7], [4.51, 12.39, 40.29], [4.85, 0.51, 40.26], [4.81, 13.13, 38.65], [5.17, 14.91, 38.62], [1.24, 0.17, 38.23], [4.01, 0.5, 37.4], [4.19, 12.38, 37.1], [2.38, 14.92, 36.95], [2.57, 13.13, 36.65], [5.36, 12.8, 35.85], [1.42, 12.39, 35.44], [1.71, 0.5, 35.43], [1.82, 13.12, 33.81], [2.14, 14.94, 33.8], [3.83, 0.28, 33.62], [1.04, 0.52, 32.53], [0.97, 12.4, 32.38], [4.9, 15.08, 32.25], [4.97, 13.22, 32.22], [2.05, 12.94, 31.03], [3.72, 12.41, 31.24], [4.25, 0.21, 30.65], [5.49, 2.99, 48.37], [0.24, 4.61, 47.92], [1.82, 5.32, 47.91], [4.58, 5.58, 47.11], [4.78, 2.32, 46.86], [2.98, 4.82, 46.65], [3.13, 3.03, 46.37], [0.28, 2.65, 45.48], [1.97, 2.29, 45.14], [2.33, 5.55, 45.11], [2.31, 3.03, 43.51], [2.66, 4.81, 43.47], [4.34, 5.22, 43.09], [1.5, 5.55, 42.26], [1.69, 2.29, 41.96], [5.48, 4.82, 41.81], [0.07, 3.03, 41.51], [2.85, 2.7, 40.7], [4.51, 2.29, 40.29], [4.85, 5.56, 40.26], [4.81, 3.03, 38.65], [5.17, 4.81, 38.62], [1.24, 5.22, 38.23], [4.01, 5.55, 37.4], [4.19, 2.29, 37.1], [2.38, 4.82, 36.95], [2.57, 3.03, 36.65], [5.36, 2.7, 35.85], [1.42, 2.29, 35.44], [1.79, 5.56, 35.39], [1.75, 3.03, 33.73], [1.95, 4.83, 33.71], [3.42, 5.51, 32.91], [0.64, 5.51, 32.63], [1.35, 2.26, 32.05], [5.01, 4.61, 31.6], [5.37, 2.9, 31.28], [2.62, 2.71, 30.9], [4.1, 1.89, 30.13], [4.27, 5.66, 30.39], [5.49, 8.04, 48.37], [0.24, 9.66, 47.92], [1.82, 10.37, 47.91], [4.58, 10.63, 47.11], [4.78, 7.37, 46.86], [2.98, 9.87, 46.65], [3.13, 8.08, 46.37], [0.28, 7.7, 45.48], [1.97, 7.34, 45.14], [2.33, 10.6, 45.11], [2.31, 8.08, 43.51], [2.66, 9.86, 43.47], [4.34, 10.27, 43.09], [1.5, 10.6, 42.26], [1.69, 7.33, 41.96], [5.48, 9.87, 41.81], [0.07, 8.08, 41.51], [2.85, 7.75, 40.7], [4.51, 7.34, 40.29], [4.85, 10.61, 40.26], [4.81, 8.08, 38.65], [5.17, 9.86, 38.62], [1.24, 10.27, 38.23], [4.01, 10.6, 37.4], [4.19, 7.33, 37.1], [2.38, 9.87, 36.95], [2.57, 8.08, 36.65], [5.36, 7.75, 35.85], [1.42, 7.34, 35.44], [1.67, 10.59, 35.43], [1.63, 8.06, 33.78], [1.96, 9.85, 33.79], [3.66, 10.2, 33.54], [0.79, 10.59, 32.57], [0.76, 7.31, 32.36], [4.7, 9.9, 32.12], [4.8, 8.09, 31.89], [1.97, 7.54, 31.07], [3.51, 6.82, 31.51], [3.94, 10.76, 30.75]], "largest_force_eV_per_A": 0.077}, "notes_on_the_results": {"warnings": ["Alone, the slab of BaSiN₂ has states deep in its gap, as a face that isn't fully reconstructed does. Its bare levels, the dipole and the work may therefore be far from a real surface's, and so may the line-up where the crystals hardly bond."]}, "run_times": ["structure search with the learned potential PET-MAD and D3 (248 atoms): 458 s on 16 vCPUs (Intel Xeon).", "r²SCAN+rVV10 potentials and edges of a bulk crystal in our DFT code, 2 runs (10 to 16 atoms): 5 s each on 16 vCPUs (AMD EPYC).", "HSE06 band edges of a bulk crystal in our DFT code, 2 runs (10 to 16 atoms): 11 to 33 s each on 16 vCPUs (AMD EPYC, Intel Xeon).", "r²SCAN+rVV10 relaxation of a slab in our DFT code, 3 runs (120 to 248 atoms): 146 to 1,625 s each on 16 vCPUs (AMD EPYC, Intel Xeon).", "r²SCAN+rVV10 single point of a slab in our DFT code, 3 runs (120 to 248 atoms): 42 to 419 s each on 16 vCPUs (AMD EPYC, Intel Xeon)."]}